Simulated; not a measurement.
{"series": "Thermal ALD from Ru(tmm)(CO)3 and CH3OH", "what_changes": "the film or its face", "about": "These values are gathered from the members' own records, and the series may have further members that aren't given here. A pair of members is compared in the methods that have both. The methods disagree on it if two put it in opposite orders, each by more than any stated margin, and it's otherwise too close to tell if one is within that margin. Signs are counted likewise. A percentage is null where the mean size is within the margin. Agreement between methods doesn't show that they're right.", "quantities": [{"quantity": "the lowest temperature at which one dose of the precursor by itself leaves a C atom a nm² in broken ligands, in K", "methods_and_checks": ["Our own mean-field simulations of thermal ALD on one face of the film, every 25 °C from 50 to 650 °C, with rate constants from plane-wave DFT: rev-vdW-DF2's structures and vibrations, and each functional's single points. Doses are 10 Pa of the precursor for 2 s and 100 Pa of each co-reactant for 10 s. optB88-vdW is close kin to rev-vdW-DF2, and RPBE has no dispersion, which can give a molecule a false barrier to landing. The model has only the film's own surface and buries free carbon only where a quantity says so, so it can miss the decomposition that ends a real window. It assumes that by-products never return, so that an uphill cycle can run, that a dose of Si or B limits itself, and that just one layer of a compound film can react in a cycle, and mixes freely. It also assumes that H and a co-reactant's own species don't crowd the precursor's, though in DFT's layers they do. Many windows rest on that, so a note gives rev-vdW-DF2's value with shared crowding where it differs. Each cycle has its own list of steps, whose choice can change a carbon-bearing precursor's growth hundreds of times, and decide whether there is any. A full layer can jam, since a step's products need their whole size in it, which can give a false lack of growth. Growth can be very sensitive to those sizes: making one residue 7% smaller cut one cycle's a hundredfold, and giving fragments that differ only in H their own sizes, in place of one, moved some onsets by over 200 K, in several functionals alike. Growth counts as the film's where it's near its composition, the precursor doesn't go on depositing with its residues, and no one foreign solid stays favoured, with over one atom a nm² of its foreign elements on the face, through all the doses (in unlimited growth, the precursor's) of the last cycle, or of most of the last ones where they swing. One usually is after some dose, so a real film may be impure. Growth doesn't count as self-limited where a longer dose of the precursor, or of a co-reactant with Al or Zn, was found to raise the deposit steeply, to several layers. All four functionals put every checked deposition from a halide, a carbonyl or RuO4 too far uphill, by about half of its enthalpy's mean size, so a lack of growth, or etching, may be false even where they agree. This model missed our pass mark against published processes (70% of each outcome right, and temperatures within 50 K, better than guessing their median and 75% in order). So did an earlier version, whose cases guided its changes. It ran at its own doses, on flat faces, and is fitted to no case, but wasn't built blind to any. Growth counted, self-limited or not, at any temperature that the paper tried, unless one foreign solid stayed favoured. The figures are rev-vdW-DF2's. Its new cases are too few for a pass. Of 6 processes that grew the metal, it grew it in 3, but all of those are just old cases with one more dose. In 6 that grew an oxide or a nitride, it grew no metal, but nothing else either. For 7 precursors, its temperatures of decomposition were a mean 219 K from the published ones (42% of the absolute temperature; +162 K with its sign), or 120 K (23%; +40 K) if their carbon can become graphite, against 85 K for guessing their median. Many of the published ones are only upper bounds, and one is disputed. On the old cases, which are no test of the changes, it grew the metal in 19 of the 24 that did (RPBE in 4, and rev-vdW-DF2 in 2 if every adsorbate crowds every other), and wrongly in 3 of the 11 that didn't. It was off by 78 K (16%; +58 K) in 18 lowest reported temperatures of growth, against 47 K for guessing, and by 267 K (50%; +255 K) in 8 of decomposition, or 126 K (24%; +37 K) with graphite, against 86 K. Temperatures outside 50 to 650 °C count as those ends, and without graphite 9 of the 15 precursors didn't decompose below 650 °C. Most of the processes that grew the metal burn the ligands of Ru, Rh or Ir, and none confirms the model's growth from a chloride, or of a silicide or an aluminide. The model also missed our pass mark on published processes for Co, Cu, Ni, Pt, W and four nitrides, with no silicide or aluminide among them. They were listed beforehand, but the model was then changed after runs on closely related cycles, and a few weren't calculated. In rev-vdW-DF2 it grew the metal in 13 of 15 that did (7 if every adsorbate crowds every other, and 4 in RPBE), though two of those were only a Cu precursor's own decomposition. The count stayed at 13 until more of nitrogen's steps were added, which made it 14, but that came after these results had been seen, so the gain is no test. It grew the metal in just 2 of 12 more that had been set aside as poorer tests. It grew a conducting nitride in 2 of 10 that did, and only from 450 °C. Of 28 that gave an oxide, another nitride or nothing, it wrongly grew the conductor in 11 (4 with that crowding), and nothing in 14. With O₂ or O₃ as the only co-reactant, all 12 processes of Co, Cu, Ni and W really gave oxides, but it gave the metal in 7. It was off by a mean 122 K (23% of the absolute temperature; +89 K with its sign) in 11 lowest reported temperatures of growth, most of all on the nitrides, against 79 K for guessing their median. In 11 temperatures of decomposition, many only bounds and none on Cu or Ni, it was off by 264 K (51%; +264 K), or 135 K (26%; +84 K) with graphite, against 66 K. Those figures count as 650 °C the 2 that didn't grow below that, and the 7 that didn't decompose (1 with graphite)."], "members": [{"member": "Ru(0001)", "note": "Perhaps lower in rev-vdW-DF2, r²SCAN+rVV10, optB88-vdW and RPBE. The precursor's carbon has no sink in the model's main runs, so any that stays shuts the face, and limits the growth by assumption. A lack of deposition by the precursor alone, or a window's upper end, is therefore no sign that it's stable. In the other limit, if its carbon can also become graphite with no barrier, which may be too easy, the precursor alone first goes on depositing at 300 °C in rev-vdW-DF2. Only bare C atoms and chains become graphite, so any other fragments can jam the face, and delay that by over 100 K.", "rev-vdW-DF2": 323.0, "r²SCAN+rVV10": 323.0, "optB88-vdW": 323.0, "RPBE": 323.0}, {"member": "Ru(10-11)", "note": "Perhaps lower in rev-vdW-DF2, r²SCAN+rVV10, optB88-vdW and RPBE. The precursor's carbon has no sink in the model's main runs, so any that stays shuts the face, and limits the growth by assumption. A lack of deposition by the precursor alone, or a window's upper end, is therefore no sign that it's stable. In the other limit, if its carbon can also become graphite with no barrier, which may be too easy, the precursor alone first goes on depositing at 275 °C in rev-vdW-DF2. Only bare C atoms and chains become graphite, so any other fragments can jam the face, and delay that by over 100 K.", "rev-vdW-DF2": 323.0, "r²SCAN+rVV10": 323.0, "optB88-vdW": 323.0, "RPBE": 323.0}, {"member": "Ru(10-15)", "note": "Perhaps lower in rev-vdW-DF2, r²SCAN+rVV10, optB88-vdW and RPBE. In the model all sites are alike, and each fragment and top has the best place that was found, so on this face every site can act as the step's edge, and the terraces have no paths of their own. As the precursor lands, a ligand already lets go of much of its hold on the metal, so its binding includes that, and its first barriers aren't those of the whole molecule. Whether a search finds such a form is partly chance, and can make similar precursors' binding differ by over 2 eV. The precursor's carbon has no sink in the model's main runs, so any that stays shuts the face, and limits the growth by assumption. A lack of deposition by the precursor alone, or a window's upper end, is therefore no sign that it's stable. In the other limit, if its carbon can also become graphite with no barrier, which may be too easy, the precursor alone first goes on depositing at 125 °C in rev-vdW-DF2. Only bare C atoms and chains become graphite, so any other fragments can jam the face, and delay that by over 100 K.", "rev-vdW-DF2": 323.0, "r²SCAN+rVV10": 323.0, "optB88-vdW": 323.0, "RPBE": 323.0}], "agreement": {"margin": 25.0, "all methods but RPBE": {"on_each_member's_sign": {"agree": 3, "disagree": 0}, "on_each_pair's_order": {"agree": 0, "disagree": 0, "too_close_to_tell": 3}}, "all methods": {"on_each_member's_sign": {"agree": 3, "disagree": 0}, "on_each_pair's_order": {"agree": 0, "disagree": 0, "too_close_to_tell": 3}}, "r²SCAN+rVV10 against rev-vdW-DF2": {"on_each_member's_sign": {"agree": 3, "disagree": 0}, "on_each_pair's_order": {"agree": 0, "disagree": 0, "too_close_to_tell": 3}, "mean_difference": 0.0, "mean_absolute_difference_as_percent_of_the_mean_size": 0.0, "mean_absolute_difference_in_changes_between_members_as_percent_of_their_mean_size": null}, "optB88-vdW against rev-vdW-DF2": {"on_each_member's_sign": {"agree": 3, "disagree": 0}, "on_each_pair's_order": {"agree": 0, "disagree": 0, "too_close_to_tell": 3}, "mean_difference": 0.0, "mean_absolute_difference_as_percent_of_the_mean_size": 0.0, "mean_absolute_difference_in_changes_between_members_as_percent_of_their_mean_size": null}, "RPBE against rev-vdW-DF2": {"on_each_member's_sign": {"agree": 3, "disagree": 0}, "on_each_pair's_order": {"agree": 0, "disagree": 0, "too_close_to_tell": 3}, "mean_difference": 0.0, "mean_absolute_difference_as_percent_of_the_mean_size": 0.0, "mean_absolute_difference_in_changes_between_members_as_percent_of_their_mean_size": null}}}, {"quantity": "the lowest temperature at which the precursor by itself goes on depositing if its carbon can also become graphite with no barrier, in K", "methods_and_checks": ["Our own mean-field simulations of thermal ALD on one face of the film, every 25 °C from 50 to 650 °C, with rate constants from plane-wave DFT: rev-vdW-DF2's structures and vibrations, and each functional's single points. Doses are 10 Pa of the precursor for 2 s and 100 Pa of each co-reactant for 10 s. optB88-vdW is close kin to rev-vdW-DF2, and RPBE has no dispersion, which can give a molecule a false barrier to landing. The model has only the film's own surface and buries free carbon only where a quantity says so, so it can miss the decomposition that ends a real window. It assumes that by-products never return, so that an uphill cycle can run, that a dose of Si or B limits itself, and that just one layer of a compound film can react in a cycle, and mixes freely. It also assumes that H and a co-reactant's own species don't crowd the precursor's, though in DFT's layers they do. Many windows rest on that, so a note gives rev-vdW-DF2's value with shared crowding where it differs. Each cycle has its own list of steps, whose choice can change a carbon-bearing precursor's growth hundreds of times, and decide whether there is any. A full layer can jam, since a step's products need their whole size in it, which can give a false lack of growth. Growth can be very sensitive to those sizes: making one residue 7% smaller cut one cycle's a hundredfold, and giving fragments that differ only in H their own sizes, in place of one, moved some onsets by over 200 K, in several functionals alike. Growth counts as the film's where it's near its composition, the precursor doesn't go on depositing with its residues, and no one foreign solid stays favoured, with over one atom a nm² of its foreign elements on the face, through all the doses (in unlimited growth, the precursor's) of the last cycle, or of most of the last ones where they swing. One usually is after some dose, so a real film may be impure. Growth doesn't count as self-limited where a longer dose of the precursor, or of a co-reactant with Al or Zn, was found to raise the deposit steeply, to several layers. All four functionals put every checked deposition from a halide, a carbonyl or RuO4 too far uphill, by about half of its enthalpy's mean size, so a lack of growth, or etching, may be false even where they agree. This model missed our pass mark against published processes (70% of each outcome right, and temperatures within 50 K, better than guessing their median and 75% in order). So did an earlier version, whose cases guided its changes. It ran at its own doses, on flat faces, and is fitted to no case, but wasn't built blind to any. Growth counted, self-limited or not, at any temperature that the paper tried, unless one foreign solid stayed favoured. The figures are rev-vdW-DF2's. Its new cases are too few for a pass. Of 6 processes that grew the metal, it grew it in 3, but all of those are just old cases with one more dose. In 6 that grew an oxide or a nitride, it grew no metal, but nothing else either. For 7 precursors, its temperatures of decomposition were a mean 219 K from the published ones (42% of the absolute temperature; +162 K with its sign), or 120 K (23%; +40 K) if their carbon can become graphite, against 85 K for guessing their median. Many of the published ones are only upper bounds, and one is disputed. On the old cases, which are no test of the changes, it grew the metal in 19 of the 24 that did (RPBE in 4, and rev-vdW-DF2 in 2 if every adsorbate crowds every other), and wrongly in 3 of the 11 that didn't. It was off by 78 K (16%; +58 K) in 18 lowest reported temperatures of growth, against 47 K for guessing, and by 267 K (50%; +255 K) in 8 of decomposition, or 126 K (24%; +37 K) with graphite, against 86 K. Temperatures outside 50 to 650 °C count as those ends, and without graphite 9 of the 15 precursors didn't decompose below 650 °C. Most of the processes that grew the metal burn the ligands of Ru, Rh or Ir, and none confirms the model's growth from a chloride, or of a silicide or an aluminide. The model also missed our pass mark on published processes for Co, Cu, Ni, Pt, W and four nitrides, with no silicide or aluminide among them. They were listed beforehand, but the model was then changed after runs on closely related cycles, and a few weren't calculated. In rev-vdW-DF2 it grew the metal in 13 of 15 that did (7 if every adsorbate crowds every other, and 4 in RPBE), though two of those were only a Cu precursor's own decomposition. The count stayed at 13 until more of nitrogen's steps were added, which made it 14, but that came after these results had been seen, so the gain is no test. It grew the metal in just 2 of 12 more that had been set aside as poorer tests. It grew a conducting nitride in 2 of 10 that did, and only from 450 °C. Of 28 that gave an oxide, another nitride or nothing, it wrongly grew the conductor in 11 (4 with that crowding), and nothing in 14. With O₂ or O₃ as the only co-reactant, all 12 processes of Co, Cu, Ni and W really gave oxides, but it gave the metal in 7. It was off by a mean 122 K (23% of the absolute temperature; +89 K with its sign) in 11 lowest reported temperatures of growth, most of all on the nitrides, against 79 K for guessing their median. In 11 temperatures of decomposition, many only bounds and none on Cu or Ni, it was off by 264 K (51%; +264 K), or 135 K (26%; +84 K) with graphite, against 66 K. Those figures count as 650 °C the 2 that didn't grow below that, and the 7 that didn't decompose (1 with graphite)."], "members": [{"member": "Ru(0001)", "note": "The precursor's carbon has no sink in the model's main runs, so any that stays shuts the face, and limits the growth by assumption. A lack of deposition by the precursor alone, or a window's upper end, is therefore no sign that it's stable. In the other limit, if its carbon can also become graphite with no barrier, which may be too easy, the precursor alone first goes on depositing at 300 °C in rev-vdW-DF2. Only bare C atoms and chains become graphite, so any other fragments can jam the face, and delay that by over 100 K.", "rev-vdW-DF2": 573.0, "r²SCAN+rVV10": 598.0, "optB88-vdW": 573.0, "RPBE": 473.0}, {"member": "Ru(10-11)", "note": "With shared crowding, 523 K. The precursor's carbon has no sink in the model's main runs, so any that stays shuts the face, and limits the growth by assumption. A lack of deposition by the precursor alone, or a window's upper end, is therefore no sign that it's stable. In the other limit, if its carbon can also become graphite with no barrier, which may be too easy, the precursor alone first goes on depositing at 275 °C in rev-vdW-DF2. Only bare C atoms and chains become graphite, so any other fragments can jam the face, and delay that by over 100 K.", "rev-vdW-DF2": 548.0, "r²SCAN+rVV10": 548.0, "optB88-vdW": 573.0, "RPBE": 473.0}, {"member": "Ru(10-15)", "note": "With shared crowding, 473 K. In the model all sites are alike, and each fragment and top has the best place that was found, so on this face every site can act as the step's edge, and the terraces have no paths of their own. As the precursor lands, a ligand already lets go of much of its hold on the metal, so its binding includes that, and its first barriers aren't those of the whole molecule. Whether a search finds such a form is partly chance, and can make similar precursors' binding differ by over 2 eV. The precursor's carbon has no sink in the model's main runs, so any that stays shuts the face, and limits the growth by assumption. A lack of deposition by the precursor alone, or a window's upper end, is therefore no sign that it's stable. In the other limit, if its carbon can also become graphite with no barrier, which may be too easy, the precursor alone first goes on depositing at 125 °C in rev-vdW-DF2. Only bare C atoms and chains become graphite, so any other fragments can jam the face, and delay that by over 100 K.", "rev-vdW-DF2": 398.0, "r²SCAN+rVV10": 423.0, "optB88-vdW": 398.0, "RPBE": 398.0}], "agreement": {"margin": 25.0, "all methods but RPBE": {"on_each_member's_sign": {"agree": 3, "disagree": 0}, "on_each_pair's_order": {"agree": 2, "disagree": 0, "too_close_to_tell": 1}}, "all methods": {"on_each_member's_sign": {"agree": 3, "disagree": 0}, "on_each_pair's_order": {"agree": 2, "disagree": 0, "too_close_to_tell": 1}}, "r²SCAN+rVV10 against rev-vdW-DF2": {"on_each_member's_sign": {"agree": 3, "disagree": 0}, "on_each_pair's_order": {"agree": 2, "disagree": 0, "too_close_to_tell": 1}, "mean_difference": 16.7, "mean_absolute_difference_as_percent_of_the_mean_size": 3.3, "mean_absolute_difference_in_changes_between_members_as_percent_of_their_mean_size": 14.3}, "optB88-vdW against rev-vdW-DF2": {"on_each_member's_sign": {"agree": 3, "disagree": 0}, "on_each_pair's_order": {"agree": 2, "disagree": 0, "too_close_to_tell": 1}, "mean_difference": 8.33, "mean_absolute_difference_as_percent_of_the_mean_size": 1.6, "mean_absolute_difference_in_changes_between_members_as_percent_of_their_mean_size": 14.3}, "RPBE against rev-vdW-DF2": {"on_each_member's_sign": {"agree": 3, "disagree": 0}, "on_each_pair's_order": {"agree": 2, "disagree": 0, "too_close_to_tell": 1}, "mean_difference": -58.3, "mean_absolute_difference_as_percent_of_the_mean_size": 11.5, "mean_absolute_difference_in_changes_between_members_as_percent_of_their_mean_size": 57.1}}}, {"quantity": "the width of the film's window of self-limited growth up to 400 °C, in K (25 for each temperature in it)", "methods_and_checks": ["Our own mean-field simulations of thermal ALD on one face of the film, every 25 °C from 50 to 650 °C, with rate constants from plane-wave DFT: rev-vdW-DF2's structures and vibrations, and each functional's single points. Doses are 10 Pa of the precursor for 2 s and 100 Pa of each co-reactant for 10 s. optB88-vdW is close kin to rev-vdW-DF2, and RPBE has no dispersion, which can give a molecule a false barrier to landing. The model has only the film's own surface and buries free carbon only where a quantity says so, so it can miss the decomposition that ends a real window. It assumes that by-products never return, so that an uphill cycle can run, that a dose of Si or B limits itself, and that just one layer of a compound film can react in a cycle, and mixes freely. It also assumes that H and a co-reactant's own species don't crowd the precursor's, though in DFT's layers they do. Many windows rest on that, so a note gives rev-vdW-DF2's value with shared crowding where it differs. Each cycle has its own list of steps, whose choice can change a carbon-bearing precursor's growth hundreds of times, and decide whether there is any. A full layer can jam, since a step's products need their whole size in it, which can give a false lack of growth. Growth can be very sensitive to those sizes: making one residue 7% smaller cut one cycle's a hundredfold, and giving fragments that differ only in H their own sizes, in place of one, moved some onsets by over 200 K, in several functionals alike. Growth counts as the film's where it's near its composition, the precursor doesn't go on depositing with its residues, and no one foreign solid stays favoured, with over one atom a nm² of its foreign elements on the face, through all the doses (in unlimited growth, the precursor's) of the last cycle, or of most of the last ones where they swing. One usually is after some dose, so a real film may be impure. Growth doesn't count as self-limited where a longer dose of the precursor, or of a co-reactant with Al or Zn, was found to raise the deposit steeply, to several layers. All four functionals put every checked deposition from a halide, a carbonyl or RuO4 too far uphill, by about half of its enthalpy's mean size, so a lack of growth, or etching, may be false even where they agree. This model missed our pass mark against published processes (70% of each outcome right, and temperatures within 50 K, better than guessing their median and 75% in order). So did an earlier version, whose cases guided its changes. It ran at its own doses, on flat faces, and is fitted to no case, but wasn't built blind to any. Growth counted, self-limited or not, at any temperature that the paper tried, unless one foreign solid stayed favoured. The figures are rev-vdW-DF2's. Its new cases are too few for a pass. Of 6 processes that grew the metal, it grew it in 3, but all of those are just old cases with one more dose. In 6 that grew an oxide or a nitride, it grew no metal, but nothing else either. For 7 precursors, its temperatures of decomposition were a mean 219 K from the published ones (42% of the absolute temperature; +162 K with its sign), or 120 K (23%; +40 K) if their carbon can become graphite, against 85 K for guessing their median. Many of the published ones are only upper bounds, and one is disputed. On the old cases, which are no test of the changes, it grew the metal in 19 of the 24 that did (RPBE in 4, and rev-vdW-DF2 in 2 if every adsorbate crowds every other), and wrongly in 3 of the 11 that didn't. It was off by 78 K (16%; +58 K) in 18 lowest reported temperatures of growth, against 47 K for guessing, and by 267 K (50%; +255 K) in 8 of decomposition, or 126 K (24%; +37 K) with graphite, against 86 K. Temperatures outside 50 to 650 °C count as those ends, and without graphite 9 of the 15 precursors didn't decompose below 650 °C. Most of the processes that grew the metal burn the ligands of Ru, Rh or Ir, and none confirms the model's growth from a chloride, or of a silicide or an aluminide. The model also missed our pass mark on published processes for Co, Cu, Ni, Pt, W and four nitrides, with no silicide or aluminide among them. They were listed beforehand, but the model was then changed after runs on closely related cycles, and a few weren't calculated. In rev-vdW-DF2 it grew the metal in 13 of 15 that did (7 if every adsorbate crowds every other, and 4 in RPBE), though two of those were only a Cu precursor's own decomposition. The count stayed at 13 until more of nitrogen's steps were added, which made it 14, but that came after these results had been seen, so the gain is no test. It grew the metal in just 2 of 12 more that had been set aside as poorer tests. It grew a conducting nitride in 2 of 10 that did, and only from 450 °C. Of 28 that gave an oxide, another nitride or nothing, it wrongly grew the conductor in 11 (4 with that crowding), and nothing in 14. With O₂ or O₃ as the only co-reactant, all 12 processes of Co, Cu, Ni and W really gave oxides, but it gave the metal in 7. It was off by a mean 122 K (23% of the absolute temperature; +89 K with its sign) in 11 lowest reported temperatures of growth, most of all on the nitrides, against 79 K for guessing their median. In 11 temperatures of decomposition, many only bounds and none on Cu or Ni, it was off by 264 K (51%; +264 K), or 135 K (26%; +84 K) with graphite, against 66 K. Those figures count as 650 °C the 2 that didn't grow below that, and the 7 that didn't decompose (1 with graphite)."], "members": [{"member": "Ru(0001)", "note": "The precursor's carbon has no sink in the model's main runs, so any that stays shuts the face, and limits the growth by assumption. A lack of deposition by the precursor alone, or a window's upper end, is therefore no sign that it's stable. In the other limit, if its carbon can also become graphite with no barrier, which may be too easy, the precursor alone first goes on depositing at 300 °C in rev-vdW-DF2. Only bare C atoms and chains become graphite, so any other fragments can jam the face, and delay that by over 100 K.", "rev-vdW-DF2": 0.0, "r²SCAN+rVV10": 0.0, "optB88-vdW": 0.0, "RPBE": 0.0}, {"member": "Ru(10-11)", "note": "The precursor's carbon has no sink in the model's main runs, so any that stays shuts the face, and limits the growth by assumption. A lack of deposition by the precursor alone, or a window's upper end, is therefore no sign that it's stable. In the other limit, if its carbon can also become graphite with no barrier, which may be too easy, the precursor alone first goes on depositing at 275 °C in rev-vdW-DF2. Only bare C atoms and chains become graphite, so any other fragments can jam the face, and delay that by over 100 K.", "rev-vdW-DF2": 0.0, "r²SCAN+rVV10": 0.0, "optB88-vdW": 0.0, "RPBE": 0.0}, {"member": "Ru(10-15)", "note": "In the model all sites are alike, and each fragment and top has the best place that was found, so on this face every site can act as the step's edge, and the terraces have no paths of their own. As the precursor lands, a ligand already lets go of much of its hold on the metal, so its binding includes that, and its first barriers aren't those of the whole molecule. Whether a search finds such a form is partly chance, and can make similar precursors' binding differ by over 2 eV. The precursor's carbon has no sink in the model's main runs, so any that stays shuts the face, and limits the growth by assumption. A lack of deposition by the precursor alone, or a window's upper end, is therefore no sign that it's stable. In the other limit, if its carbon can also become graphite with no barrier, which may be too easy, the precursor alone first goes on depositing at 125 °C in rev-vdW-DF2. Only bare C atoms and chains become graphite, so any other fragments can jam the face, and delay that by over 100 K.", "rev-vdW-DF2": 0.0, "r²SCAN+rVV10": 0.0, "optB88-vdW": 0.0, "RPBE": 0.0}], "agreement": {"margin": 25.0, "all methods but RPBE": {"on_each_member's_sign": {"agree": 0, "disagree": 0, "too_close_to_tell": 3}, "on_each_pair's_order": {"agree": 0, "disagree": 0, "too_close_to_tell": 3}}, "all methods": {"on_each_member's_sign": {"agree": 0, "disagree": 0, "too_close_to_tell": 3}, "on_each_pair's_order": {"agree": 0, "disagree": 0, "too_close_to_tell": 3}}, "r²SCAN+rVV10 against rev-vdW-DF2": {"on_each_member's_sign": {"agree": 0, "disagree": 0, "too_close_to_tell": 3}, "on_each_pair's_order": {"agree": 0, "disagree": 0, "too_close_to_tell": 3}, "mean_difference": 0.0, "mean_absolute_difference_as_percent_of_the_mean_size": null, "mean_absolute_difference_in_changes_between_members_as_percent_of_their_mean_size": null}, "optB88-vdW against rev-vdW-DF2": {"on_each_member's_sign": {"agree": 0, "disagree": 0, "too_close_to_tell": 3}, "on_each_pair's_order": {"agree": 0, "disagree": 0, "too_close_to_tell": 3}, "mean_difference": 0.0, "mean_absolute_difference_as_percent_of_the_mean_size": null, "mean_absolute_difference_in_changes_between_members_as_percent_of_their_mean_size": null}, "RPBE against rev-vdW-DF2": {"on_each_member's_sign": {"agree": 0, "disagree": 0, "too_close_to_tell": 3}, "on_each_pair's_order": {"agree": 0, "disagree": 0, "too_close_to_tell": 3}, "mean_difference": 0.0, "mean_absolute_difference_as_percent_of_the_mean_size": null, "mean_absolute_difference_in_changes_between_members_as_percent_of_their_mean_size": null}}}]}